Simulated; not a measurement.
{"property": "how strain changes a point defect's energies", "host": "monoclinic HfO2", "formula": "HfO2", "defect": "Cd on a site of Hf", "symbol": "Cd_Hf", "method": "Plane-wave PAW DFT, in a supercell of 144 sites with one k-point away from Γ, Gaussian smearing of 0.01 eV and no symmetry, at 0 K and without vibrations, dispersion or spin–orbit coupling. Each charge starts from its own lowest site, structure and spin, which a search of many sites, rebonded shapes and random moves had found in r²SCAN and HSE06, without strain. HSE06 relaxed the atoms to 0.005 eV/Å without strain, and to 0.01 at each strain of the series. DD-r²SCAN and r²SCAN each moved the atoms again, without strain. Each method has its own lattice and elastic constants, and its cutoff's middle is 510 eV in HSE06, 570 eV in DD-r²SCAN and 570 eV in r²SCAN. DD-r²SCAN is a dielectric-dependent global hybrid on r²SCAN, whose 22.0% of exact exchange is the inverse of r²SCAN's optical permittivity. Each relaxed cell was searched for lower electronic states. A strained one starts from the unstrained structure and magnetic order, so another form may come lower under strain. Dipoles come from the stress less the perfect supercell's, averaged over the defect's own symmetry. Charged formation energies have Kumagai and Oba's correction, with r²SCAN's static permittivity and its slope in the strain. Their dipoles take the band edge's own slope, in place of the program's estimated offset.", "known_error": "Against measurements, and as a share of their mean size, HSE06 missed the volumes of 12 dopants in Si, Ge, GaAs and diamond by 20% on average, the pressure shifts of 16 levels in Si, Ge, GaAs and InP by 19%, and the traceless dipoles of 6 defects in Si and diamond by 26%, with every clear sign right. Most of those levels' shifts are largely the band's own. No other host was checked, and so no oxide or nitride.", "definitions": "Strain and stress are positive in tension. The conventional cell's a lies along x and its b in the plane of x and y, and tensors are listed as xx, yy, zz, yz, xz and xy. The elastic dipole is minus the formation energy's slope in the strain, with the atoms' chemical potentials fixed. The relaxation volume is that energy's slope in the pressure, where 1 Å³ is 6.24 meV/GPa. It's the crystal's change of volume at a fixed number of sites. An atom's listed neighbours are only its nearest, and may leave out bonds that are over about a tenth longer. A charged defect's values depend on where its electrons go, and have the Fermi level tied to the valence band's top unless they name the conduction band. Where a strain splits either edge, dipoles and slopes take its mean, while the series takes the highest valence state and the lowest conduction one. Under biaxial strain the crystal is a film on the named plane with a free face, and under uniaxial stress a bar along the named direction with free sides, both by linear elasticity. The values hold only for the printed form and its copies under the host's symmetry. Any form on an unlike site or along an unlike bond wasn't strained, though it can lie close in energy and have slopes of the other sign.", "notes": ["By the search it can also take the charge +1 and +2, at which it wasn't strained."], "host_crystal": {"space_group": "P2_1/c", "a_b_c_Å": {"HSE06": [5.127, 5.174, 5.302], "DD-r²SCAN": [5.102, 5.164, 5.274], "r²SCAN": [5.113, 5.182, 5.295]}, "β_in_HSE06_degrees": 99.6, "volume_per_atom_Å3": {"HSE06": 11.56, "DD-r²SCAN": 11.42, "r²SCAN": 11.53}, "bulk_modulus_GPa": {"HSE06": 209, "DD-r²SCAN": 202, "r²SCAN": 195}, "elastic_constants_in_HSE06_GPa": {"C11": 358, "C12": 180, "C13": 107, "C15": 45, "C22": 421, "C23": 174, "C25": -9, "C33": 305, "C35": 2, "C44": 97, "C46": -11, "C55": 101, "C66": 141}, "band_gap_eV": {"HSE06": 5.72, "DD-r²SCAN": 6.59, "r²SCAN": 4.59}, "gap_under_pressure_meV_per_GPa": {"HSE06": 0.4, "DD-r²SCAN": 7.8, "r²SCAN": 5.4}, "dipole_to_add_per_unit_charge_for_the_conduction_band_in_HSE06_eV": [0.9, 1.7, -2.1, 0.0, -2.7, 0.0]}, "states": [{"charge": 0, "net_spin_μB": 0, "structure_in_HSE06": {"point_group_within_0.1_Å": "1", "in_words": "One Cd has 6 O at 2.14 to 2.42 Å, and lies on a site of Hf, which in the perfect crystal has 7 neighbours at a mean 2.15 Å. The host's other largest moves are O by 0.96 Å and O by 0.52 Å.", "nearest_atoms_Å": ["Cd 0.00 0.00 0.00", "O 1.83 -0.99 0.52", "O 1.15 1.73 -0.62", "O -0.75 -1.47 -1.46", "O -1.56 1.29 1.15", "O -1.18 -1.54 1.31", "O -1.24 1.22 -1.68", "O 0.65 0.72 2.90", "O 0.55 1.26 4.24"]}, "Bader_charges_and_volumes_in_HSE06": "Cd +1.37 e and 13.7 Å³; the perfect host's Hf +2.77 e and 9.8 Å³; the perfect host's O -1.39 e and 12.5 Å³", "elastic_dipole_eV": {"HSE06": [14.3, 10.4, 6.3, -3.1, 2.8, 0.6], "DD-r²SCAN": [14.7, 10.3, 6.6, -3.3, 2.7, 0.8], "r²SCAN": [14.5, 10.4, 6.3, -3.2, 2.6, 0.8]}, "relaxation_volume_Å3": {"HSE06": 7.3, "DD-r²SCAN": 7.6, "r²SCAN": 7.7}, "slopes_of_the_formation_energy": {"meV_per_%_of_biaxial_strain": {"(0 0 1)": {"HSE06": -179, "DD-r²SCAN": -179, "r²SCAN": -180}}, "meV_per_%_of_strain_under_uniaxial_stress": {"[1 0 0]": {"HSE06": -82, "DD-r²SCAN": -87, "r²SCAN": -86}}}}, {"charge": -2, "net_spin_μB": 0, "structure_in_HSE06": {"point_group_within_0.1_Å": "1", "in_words": "One Cd has 7 O at 2.17 to 2.44 Å, and lies on a site of Hf, which in the perfect crystal has 7 neighbours at a mean 2.15 Å.", "nearest_atoms_Å": ["Cd 0.00 0.00 0.00", "O 1.85 1.07 0.35", "O 1.18 -1.68 -0.74", "O -0.75 1.50 -1.50", "O 0.76 -0.74 2.08", "O -1.22 1.59 1.27", "O -1.72 -1.24 1.09", "O -1.24 -1.19 -1.73"]}, "Bader_charges_and_volumes_in_HSE06": "Cd +1.39 e and 12.9 Å³", "elastic_dipole_eV": {"HSE06": [16.6, 9.7, 6.3, -0.2, 0.4, -1.1], "DD-r²SCAN": [17.2, 9.4, 7.5, -0.2, 0.3, -1.1], "r²SCAN": [16.5, 9.3, 7.0, -0.2, 0.5, -1.1]}, "relaxation_volume_Å3": {"HSE06": 8.3, "DD-r²SCAN": 9.2, "r²SCAN": 9.0}, "relaxation_volume_with_the_Fermi_level_at_the_conduction_band_Å3": {"HSE06": 8.2, "DD-r²SCAN": 6.7, "r²SCAN": 7.3}, "slopes_of_the_formation_energy": {"meV_per_%_of_biaxial_strain": {"(0 0 1)": {"HSE06": -203, "DD-r²SCAN": -194, "r²SCAN": -189}}, "meV_per_%_of_strain_under_uniaxial_stress": {"[1 0 0]": {"HSE06": -119, "DD-r²SCAN": -127, "r²SCAN": -120}}}}], "levels": [{"transition": "(0/-2)", "above_the_valence_band_eV": {"HSE06": 1.3, "DD-r²SCAN": 1.64, "r²SCAN": 0.45}, "growth_of_its_distance_from_the_valence_band_meV_per_GPa": {"HSE06": 3, "DD-r²SCAN": 5, "r²SCAN": 4}, "growth_of_its_distance_from_the_conduction_band_meV_per_GPa": {"HSE06": -3, "DD-r²SCAN": 3, "r²SCAN": 1}}], "agreement_of_the_methods": "Each of the defect's volumes and slopes has 3 methods. Of the 8 that aren't close to zero, they agree on every sign, and their range is a median 7% of the largest size. They agree on the order of the charges' volumes.", "series_in_HSE06": {"hydrostatic_pressure": {"volume_change_%": [-1.5, 0.0, 1.5], "pressure_GPa": [3.05, 0.0, -3.16], "band_gap_eV": [5.732, 5.718, 5.723], "charge_0": {"change_in_formation_energy_meV": [148, 0, -140], "mean_distance_from_Cd_to_its_5_nearest_O_Å": [2.223, 2.236, 2.251]}, "charge_-2": {"change_in_formation_energy_meV": [171, 0, -153], "mean_distance_from_Cd_to_its_6_nearest_O_Å": [2.272, 2.282, 2.295]}, "(0/-2)_above_the_valence_band_eV": [1.315, 1.303, 1.297]}, "biaxial_strain_on_(0 0 1)": {"strain_%": [-2.0, -1.0, 0.0, 1.0, 2.0], "stress_GPa": [-8.91, -4.41, 0.0, 4.24, 8.28], "volume_change_per_unit_strain": 1.08, "band_gap_eV": [5.882, 5.782, 5.718, 5.67, 5.63], "rise_of_the_valence_top_beyond_its_mean_slope_meV": [-37, -8, 0, -7, -28], "charge_0": {"change_in_formation_energy_meV": [331, 173, 0, -185, -380], "mean_distance_from_Cd_to_its_5_nearest_O_Å": [2.203, 2.219, 2.236, 2.254, 2.273]}, "charge_-2": {"change_in_formation_energy_meV": [447, 213, 0, -197, -381], "mean_distance_from_Cd_to_its_6_nearest_O_Å": [2.252, 2.266, 2.282, 2.298, 2.314]}, "(0/-2)_above_the_valence_band_eV": [1.361, 1.323, 1.303, 1.297, 1.303]}, "uniaxial_stress_along_[1 0 0]": {"strain_%": [-1.0, 0.0, 1.0], "stress_GPa": [-2.48, 0.0, 2.59], "volume_change_per_unit_strain": 0.49, "band_gap_eV": [5.737, 5.718, 5.7], "charge_0": {"change_in_formation_energy_meV": [81, 0, -83], "mean_distance_from_Cd_to_its_5_nearest_O_Å": [2.232, 2.236, 2.241]}, "charge_-2": {"change_in_formation_energy_meV": [117, 0, -121], "mean_distance_from_Cd_to_its_6_nearest_O_Å": [2.281, 2.282, 2.285]}, "(0/-2)_above_the_valence_band_eV": [1.321, 1.303, 1.284]}}, "run_times": ["HSE06 relaxation and search for lower states of the perfect supercell, in the DFT code (144 atoms): 42 s on one H200.", "HSE06 relaxation and search for lower states, in the DFT code, 2 runs (144 atoms): 37 to 39 s each on one H200.", "HSE06 relaxations and searches for lower states under strain of the perfect supercell, in the DFT code, 2 runs (144 atoms): 76 to 92 s each on one H200.", "HSE06 relaxations and searches for lower states under strain of the perfect supercell, in the DFT code (144 atoms): 138 s on one H100.", "HSE06 relaxations and searches for lower states under strain, in the DFT code, 2 runs (144 atoms): 257 to 299 s each on one H200.", "DD-r²SCAN relaxation and search for lower states of the perfect supercell, in the DFT code (144 atoms): 56 s on one H200.", "DD-r²SCAN relaxation and search for lower states, in the DFT code, 2 runs (144 atoms): 52 to 54 s each on one H200.", "r²SCAN relaxation and search for lower states of the perfect supercell, in the DFT code (144 atoms): 178 s on 16 vCPUs (AMD EPYC).", "r²SCAN relaxation and search for lower states, in the DFT code, 2 runs (144 atoms): 120 to 182 s each on 16 vCPUs (AMD EPYC)."]}